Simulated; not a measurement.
{"material": "amorphous Si₆₅Ta₃₅ oxide", "family": "silicate, aluminate and oxynitride glasses", "design": {"Al": 0, "Mg": 0, "Sr": 0, "La": 0, "Y": 0, "Sc": 0, "Ta": 35, "Ti": 0, "nitrogen": 0}, "nominal_atomic_percent": {"Si": 20.47, "Ta": 11.02, "O": 68.5}, "method": "One small cell of this glass, which a learned potential quenched from the melt. r²SCAN in the DFT code relaxed the atoms without spin, in a cell whose volume the potential had set, and HSE06 was run on the result. A gap lies between a cell's highest filled and lowest empty levels at Γ, so tail and defect states count. The formation energy is from the elements' crystals and O₂ and N₂ molecules, with no correction. The quench is many orders of magnitude faster than any real melt's, and the glass has no hydrogen or pores, so a deposited film may be denser or lighter. This composition may crystallise or unmix when it is really melted.", "check_against_measurements": "None of these values has been checked against measurements.", "atoms_in_the_cell": {"O": 52, "Si": 16, "Ta": 8}, "shows_crystalline_order": false, "formation_energy_ev_per_atom": -2.927, "r2scan_gap_ev": 4.206, "hse06_gap_ev": 5.338, "relaxation": {"converged": true, "steps": 14, "energy_change_ev": -0.21, "largest_force_left_ev_per_angstrom": 0.029}, "structure_from_the_learned_potential": {"cubic_cell_side_angstrom": 10.636, "positions_angstrom": {"O": [[3.901, 5.309, 3.199], [9.022, 0.094, 8.709], [9.628, 3.836, 7.725], [10.304, 4.784, 5.301], [5.263, 9.99, 4.061], [2.156, 5.709, 0.514], [5.308, 2.82, 8.857], [7.854, 2.346, 9.03], [3.786, 3.783, 1.138], [9.67, 7.43, 2.593], [1.499, 8.923, 1.376], [9.513, 4.837, 2.74], [3.87, 10.219, 1.744], [9.393, 1.463, 6.187], [9.059, 10.172, 3.418], [3.164, 8.788, 10.275], [6.909, 4.442, 10.252], [2.071, 7.001, 8.541], [1.444, 8.112, 6.085], [3.165, 5.547, 5.674], [4.922, 1.671, 2.839], [1.905, 3.456, 4.714], [0.823, 9.375, 3.853], [7.532, 1.922, 3.069], [5.211, 5.99, 0.99], [6.398, 2.091, 0.618], [9.63, 9.788, 0.69], [3.182, 7.631, 3.944], [3.85, 9.352, 6.135], [10.078, 2.172, 3.771], [1.789, 3.19, 10.261], [6.37, 6.84, 9.477], [6.058, 8.841, 7.651], [3.815, 3.139, 6.647], [0.407, 8.957, 8.22], [7.107, 0.588, 5.48], [8.357, 8.082, 8.719], [1.483, 4.274, 7.18], [2.882, 0.253, 4.059], [5.149, 0.857, 7.06], [7.809, 6.359, 4.069], [1.976, 0.578, 0.098], [10.635, 7.533, 10.341], [10.492, 6.387, 7.353], [5.41, 6.592, 4.935], [1.29, 3.853, 2.128], [7.763, 6.324, 1.27], [7.061, 8.619, 5.274], [3.074, 1.521, 8.571], [0.46, 1.632, 8.765], [7.194, 6.575, 6.835], [6.059, 3.966, 2.461]], "Si": [[2.623, 4.051, 6.04], [10.601, 4.823, 6.903], [6.93, 7.562, 8.127], [2.229, 4.098, 0.86], [6.615, 5.932, 0.158], [8.612, 6.168, 2.665], [4.756, 4.781, 1.963], [1.852, 1.733, 9.575], [6.242, 2.367, 2.219], [4.263, 0.249, 3.193], [6.588, 2.914, 9.844], [3.929, 6.274, 4.469], [0.941, 7.58, 7.5], [2.68, 9.902, 0.734], [4.369, 2.068, 7.756], [6.926, 7.027, 5.264]], "Ta": [[2.485, 9.111, 4.853], [9.633, 9.149, 9.481], [10.311, 9.126, 2.39], [9.391, 1.907, 7.997], [8.556, 1.037, 4.396], [1.837, 7.365, 10.375], [5.732, 9.921, 6.032], [0.235, 3.807, 3.718]]}}, "structure_relaxed_by_dft": {"cubic_cell_side_angstrom": 10.636, "positions_angstrom": {"O": [[3.772, 5.35, 3.117], [9.005, 0.107, 8.602], [9.645, 3.895, 7.836], [10.291, 4.676, 5.347], [5.25, 10.347, 4.145], [2.088, 5.681, 0.498], [5.28, 2.763, 8.947], [7.848, 2.355, 9.102], [3.809, 3.839, 1.046], [9.638, 7.488, 2.503], [1.51, 8.949, 1.345], [9.584, 4.889, 2.771], [3.873, 10.277, 1.76], [9.284, 1.704, 6.194], [9.135, 10.275, 3.368], [3.23, 8.772, 10.3], [6.831, 4.429, 10.293], [2.115, 7.052, 8.529], [1.532, 8.029, 6.061], [3.068, 5.542, 5.644], [4.712, 1.841, 2.794], [1.894, 3.401, 4.756], [0.854, 9.169, 3.836], [7.32, 1.925, 3.28], [5.215, 6.073, 1.004], [6.411, 2.09, 0.714], [9.701, 9.815, 0.626], [3.524, 7.677, 4.095], [3.787, 9.494, 6.211], [10.071, 2.178, 3.742], [1.817, 3.162, 10.214], [6.383, 6.816, 9.456], [6.144, 8.872, 7.66], [3.862, 3.205, 6.672], [0.388, 8.979, 8.121], [7.395, 0.179, 5.568], [8.385, 8.059, 8.801], [1.485, 4.256, 7.211], [2.768, 0.21, 4.022], [5.252, 0.969, 6.985], [7.87, 6.395, 4.074], [2.016, 0.553, 0.025], [0.081, 7.599, 10.261], [10.526, 6.396, 7.333], [5.504, 5.989, 4.973], [1.328, 3.76, 2.115], [7.771, 6.277, 1.269], [6.466, 8.387, 5.111], [3.075, 1.495, 8.477], [0.466, 1.611, 8.716], [7.273, 6.617, 6.831], [6.013, 4.039, 2.463]], "Si": [[2.612, 4.035, 6.068], [10.611, 4.819, 6.933], [6.973, 7.573, 8.138], [2.223, 4.077, 0.828], [6.608, 5.936, 0.164], [8.638, 6.185, 2.658], [4.713, 4.846, 1.927], [1.872, 1.71, 9.513], [6.128, 2.428, 2.284], [4.156, 0.38, 3.201], [6.564, 2.888, 9.92], [3.992, 6.157, 4.491], [0.969, 7.59, 7.487], [2.724, 9.899, 0.714], [4.399, 2.093, 7.748], [6.843, 6.854, 5.251]], "Ta": [[2.551, 9.073, 4.861], [9.648, 9.226, 9.423], [10.344, 9.165, 2.367], [9.367, 1.983, 8.032], [8.534, 1.063, 4.43], [1.874, 7.37, 10.365], [5.69, 9.923, 6.043], [0.271, 3.787, 3.733]]}}, "run_times": ["a learned potential's quench at 7 K/ps in LAMMPS, 4 melts to a run, 4 runs (400 atoms): 2,882 to 3,928 s each on 4 vCPUs (AMD EPYC, Intel Xeon).", "a learned potential's quench of 6 small cells in LAMMPS (76 atoms): 165 s on 4 vCPUs (Intel Xeon).", "r²SCAN relaxation, 6 runs (76 to 83 atoms): 30 to 50 s each on 16 vCPUs (AMD EPYC, Intel Xeon).", "r²SCAN single point, 6 runs (76 to 83 atoms): 4 to 9 s each on 16 vCPUs (AMD EPYC, Intel Xeon).", "HSE06 single point, 6 runs (76 to 83 atoms): 11 to 28 s each on 16 vCPUs (AMD EPYC, Intel Xeon)."]}